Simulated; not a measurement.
{"series": "Wet etching of SiF₃–CH₃ by HF", "what_changes": "the number of explicit waters", "about": "These values are gathered from the members' own records, and the series may have further members that aren't given here. A pair of members is compared in the methods that have both. The methods disagree on it if two put it in opposite orders, each by more than any stated margin, and it's otherwise too close to tell if one is within that margin. Signs are counted likewise. A percentage is null where the mean size is within the margin. Agreement between methods doesn't show that they're right.", "quantities": [{"quantity": "the free-energy barrier at 25 °C, in kJ/mol, as the largest rise from the separate reactants, their complex or an intermediate", "methods_and_checks": ["Each cluster is a free molecule, whose name gives the bond that breaks after a dash, or as atoms 1 and 2 of its SMILES, and one step's rate isn't a film's etch rate. The functionals' values are def2-TZVPD single points by PySCF 2.15.1, in SMD water unless another continuum is named, on B3LYP-D4's structures, which a learned potential proposed, and with B3LYP-D4's vibrations. Any CCSD(T) is Psi4 1.11's DLPNO, with MP2's correction to the basis limit and ωB97M-V's solvation. The separate reactants are the cluster alone, and the etchant with its waters, each at 1 mol/L but for water, which is pure. Every method's barrier is along the path whose top is the lowest found by ωB97M-V, though it may start from a minimum beside that path, and every method's highest free energy is on that same path, which needn't be the lowest by the other methods. These calculations missed their check against measurements. ωB97M-V's barriers are 13 kJ/mol (17%) off on average for molecules in water, and order 49 of 53 clearly different pairs rightly, but its differences are about as far off as the measured ones are large. Against films' etch rates it's 27 kJ/mol (30%) off for Si, Ge and their compounds, and 44 (54%) too low for metals' oxides. It orders only 24 of 35 clear pairs of films rightly, and wrongly makes nitride faster than silica in dilute HF, and Ge slower than Si in H₂O₂."], "members": [{"member": "no further water molecules", "note": "Direct.", "ωB97M-V": 168.4, "PBE0-D3(BJ)": 163.3, "r²SCAN-D4": 150.3, "LC-ωPBE-D3(BJ)": 165.3, "CCSD(T)": 182.8, "ωB97M-V in C-PCM": 177.4}, {"member": "1 further water molecule", "note": "Associative.", "ωB97M-V": 145.9, "PBE0-D3(BJ)": 143.1, "r²SCAN-D4": 127.0, "LC-ωPBE-D3(BJ)": 145.8, "CCSD(T)": 157.6, "ωB97M-V in C-PCM": 158.3}, {"member": "2 further water molecules", "note": "Associative.", "ωB97M-V": 142.6, "PBE0-D3(BJ)": 140.4, "r²SCAN-D4": 122.7, "LC-ωPBE-D3(BJ)": 144.6, "CCSD(T)": 153.4, "ωB97M-V in C-PCM": 153.6}, {"member": "3 further water molecules", "note": "Associative.", "ωB97M-V": 141.5, "PBE0-D3(BJ)": 139.0, "r²SCAN-D4": 124.7, "LC-ωPBE-D3(BJ)": 141.8, "CCSD(T)": 150.3, "ωB97M-V in C-PCM": 149.0}, {"member": "4 further water molecules", "note": "Associative.", "ωB97M-V": 140.5, "PBE0-D3(BJ)": 141.3, "r²SCAN-D4": 124.6, "LC-ωPBE-D3(BJ)": 142.6, "CCSD(T)": 149.1, "ωB97M-V in C-PCM": 150.5}, {"member": "6 further water molecules", "note": "Associative.", "ωB97M-V": 140.1, "PBE0-D3(BJ)": 151.5, "r²SCAN-D4": 128.7, "LC-ωPBE-D3(BJ)": 150.1, "ωB97M-V in C-PCM": 156.0}], "agreement": {"margin": 4.0, "all methods": {"on_each_member's_sign": {"agree": 6, "disagree": 0}, "on_each_pair's_order": {"agree": 5, "disagree": 1, "too_close_to_tell": 9}}, "PBE0-D3(BJ) against ωB97M-V": {"on_each_member's_sign": {"agree": 6, "disagree": 0}, "on_each_pair's_order": {"agree": 6, "disagree": 1, "too_close_to_tell": 8}, "mean_difference": -0.0667, "mean_absolute_difference_as_percent_of_the_mean_size": 2.8, "mean_absolute_difference_in_changes_between_members_as_percent_of_their_mean_size": 58.9}, "r²SCAN-D4 against ωB97M-V": {"on_each_member's_sign": {"agree": 6, "disagree": 0}, "on_each_pair's_order": {"agree": 5, "disagree": 0, "too_close_to_tell": 10}, "mean_difference": -16.8, "mean_absolute_difference_as_percent_of_the_mean_size": 11.5, "mean_absolute_difference_in_changes_between_members_as_percent_of_their_mean_size": 33.2}, "LC-ωPBE-D3(BJ) against ωB97M-V": {"on_each_member's_sign": {"agree": 6, "disagree": 0}, "on_each_pair's_order": {"agree": 5, "disagree": 1, "too_close_to_tell": 9}, "mean_difference": 1.87, "mean_absolute_difference_as_percent_of_the_mean_size": 2.0, "mean_absolute_difference_in_changes_between_members_as_percent_of_their_mean_size": 46.5}, "ωB97M-V in C-PCM against ωB97M-V": {"on_each_member's_sign": {"agree": 6, "disagree": 0}, "on_each_pair's_order": {"agree": 7, "disagree": 0, "too_close_to_tell": 8}, "mean_difference": 11.0, "mean_absolute_difference_as_percent_of_the_mean_size": 7.5, "mean_absolute_difference_in_changes_between_members_as_percent_of_their_mean_size": 33.5}, "CCSD(T) against ωB97M-V": {"on_each_member's_sign": {"agree": 5, "disagree": 0}, "on_each_pair's_order": {"agree": 6, "disagree": 0, "too_close_to_tell": 4}, "mean_difference": 10.9, "mean_absolute_difference_as_percent_of_the_mean_size": 7.3, "mean_absolute_difference_in_changes_between_members_as_percent_of_their_mean_size": 24.1}}}, {"quantity": "the path's highest free energy above the separate reactants at 25 °C, in kJ/mol", "methods_and_checks": ["Each cluster is a free molecule, whose name gives the bond that breaks after a dash, or as atoms 1 and 2 of its SMILES, and one step's rate isn't a film's etch rate. The functionals' values are def2-TZVPD single points by PySCF 2.15.1, in SMD water unless another continuum is named, on B3LYP-D4's structures, which a learned potential proposed, and with B3LYP-D4's vibrations. Any CCSD(T) is Psi4 1.11's DLPNO, with MP2's correction to the basis limit and ωB97M-V's solvation. The separate reactants are the cluster alone, and the etchant with its waters, each at 1 mol/L but for water, which is pure. Every method's barrier is along the path whose top is the lowest found by ωB97M-V, though it may start from a minimum beside that path, and every method's highest free energy is on that same path, which needn't be the lowest by the other methods. These calculations missed their check against measurements. ωB97M-V's barriers are 13 kJ/mol (17%) off on average for molecules in water, and order 49 of 53 clearly different pairs rightly, but its differences are about as far off as the measured ones are large. Against films' etch rates it's 27 kJ/mol (30%) off for Si, Ge and their compounds, and 44 (54%) too low for metals' oxides. It orders only 24 of 35 clear pairs of films rightly, and wrongly makes nitride faster than silica in dilute HF, and Ge slower than Si in H₂O₂."], "members": [{"member": "no further water molecules", "ωB97M-V": 168.4, "PBE0-D3(BJ)": 163.3, "r²SCAN-D4": 150.3, "LC-ωPBE-D3(BJ)": 165.3, "CCSD(T)": 182.8, "ωB97M-V in C-PCM": 177.4}, {"member": "1 further water molecule", "ωB97M-V": 145.9, "PBE0-D3(BJ)": 143.1, "r²SCAN-D4": 127.0, "LC-ωPBE-D3(BJ)": 145.8, "CCSD(T)": 157.6, "ωB97M-V in C-PCM": 158.3}, {"member": "2 further water molecules", "ωB97M-V": 142.6, "PBE0-D3(BJ)": 140.4, "r²SCAN-D4": 122.7, "LC-ωPBE-D3(BJ)": 144.6, "CCSD(T)": 153.4, "ωB97M-V in C-PCM": 153.6}, {"member": "3 further water molecules", "ωB97M-V": 141.5, "PBE0-D3(BJ)": 139.0, "r²SCAN-D4": 124.7, "LC-ωPBE-D3(BJ)": 141.8, "CCSD(T)": 150.3, "ωB97M-V in C-PCM": 149.0}, {"member": "4 further water molecules", "ωB97M-V": 140.5, "PBE0-D3(BJ)": 141.3, "r²SCAN-D4": 124.6, "LC-ωPBE-D3(BJ)": 142.6, "CCSD(T)": 149.1, "ωB97M-V in C-PCM": 150.5}, {"member": "6 further water molecules", "ωB97M-V": 140.1, "PBE0-D3(BJ)": 151.5, "r²SCAN-D4": 128.7, "LC-ωPBE-D3(BJ)": 150.1, "ωB97M-V in C-PCM": 156.0}], "agreement": {"margin": 4.0, "all methods": {"on_each_member's_sign": {"agree": 6, "disagree": 0}, "on_each_pair's_order": {"agree": 5, "disagree": 1, "too_close_to_tell": 9}}, "PBE0-D3(BJ) against ωB97M-V": {"on_each_member's_sign": {"agree": 6, "disagree": 0}, "on_each_pair's_order": {"agree": 6, "disagree": 1, "too_close_to_tell": 8}, "mean_difference": -0.0667, "mean_absolute_difference_as_percent_of_the_mean_size": 2.8, "mean_absolute_difference_in_changes_between_members_as_percent_of_their_mean_size": 58.9}, "r²SCAN-D4 against ωB97M-V": {"on_each_member's_sign": {"agree": 6, "disagree": 0}, "on_each_pair's_order": {"agree": 5, "disagree": 0, "too_close_to_tell": 10}, "mean_difference": -16.8, "mean_absolute_difference_as_percent_of_the_mean_size": 11.5, "mean_absolute_difference_in_changes_between_members_as_percent_of_their_mean_size": 33.2}, "LC-ωPBE-D3(BJ) against ωB97M-V": {"on_each_member's_sign": {"agree": 6, "disagree": 0}, "on_each_pair's_order": {"agree": 5, "disagree": 1, "too_close_to_tell": 9}, "mean_difference": 1.87, "mean_absolute_difference_as_percent_of_the_mean_size": 2.0, "mean_absolute_difference_in_changes_between_members_as_percent_of_their_mean_size": 46.5}, "ωB97M-V in C-PCM against ωB97M-V": {"on_each_member's_sign": {"agree": 6, "disagree": 0}, "on_each_pair's_order": {"agree": 7, "disagree": 0, "too_close_to_tell": 8}, "mean_difference": 11.0, "mean_absolute_difference_as_percent_of_the_mean_size": 7.5, "mean_absolute_difference_in_changes_between_members_as_percent_of_their_mean_size": 33.5}, "CCSD(T) against ωB97M-V": {"on_each_member's_sign": {"agree": 5, "disagree": 0}, "on_each_pair's_order": {"agree": 6, "disagree": 0, "too_close_to_tell": 4}, "mean_difference": 10.9, "mean_absolute_difference_as_percent_of_the_mean_size": 7.3, "mean_absolute_difference_in_changes_between_members_as_percent_of_their_mean_size": 24.1}}}]}